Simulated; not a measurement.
{"formula": "Fr2NaAu2", "space_group": "C2/c", "property": "plasma frequency and Fermi velocity", "method": {"name": "r²SCAN", "program": "The DFT code and BoltzTraP2 26.3.1", "known_error": "In our tests on 28 metals, its plasma frequencies missed the measured ones by 13% in the median and were mostly too high, most of all in the magnets Fe and FeSn, at 1.7 and 2.6 times the measured."}, "notes": ["BoltzTraP2 interpolated the bands from 413 irreducible k-points. The sums over the Fermi surface are at 300 K, without spin–orbit coupling. The plasma frequency is Drude's, unscreened. All electrons are taken to have one mean free path λ, which isn't calculated. Correlations that make electrons heavier are left out.", "The remaining notes are on the crystal's structure and ground state.", "Nearly all the compounds of Fr from which the hull is built are copies of like elements' compounds, so a missing competing phase is likelier than usual."], "values": {"plasma_frequency_eV": 2.12, "rms_fermi_velocity_1e5_m_per_s": 4.34, "resistivity_times_mean_free_path_1e-16_ohm_m2": 49.3, "lowest_plasma_frequency_eV": 1.73, "highest_plasma_frequency_eV": 2.43, "resistivity_times_mean_free_path_along_best_axis_1e-16_ohm_m2": 38.5, "resistivity_times_mean_free_path_along_worst_axis_1e-16_ohm_m2": 72.1}, "structure": {"cell": {"a": 12.515, "b": 7.376, "c": 8.735, "beta": 101.31}, "sites": [["Fr", "8f", 0.1456, 0.1363, 0.1335], ["Na", "4e", 0, 0.5589, 0.25], ["Au", "8f", 0.1489, 0.3422, 0.5134]], "relaxed_in": "r²SCAN", "starting_structure": "a guess, made by putting other elements into another crystal's structure, with its cell estimated from like compounds, by learned potentials and a fit to DFT's volumes"}, "ground_state": {"method": "r²SCAN", "program": "dft", "energy_above_hull_meV_per_atom": 35, "magnetic_order": "none"}, "notes_on_the_results": {"notes": ["The plasma frequency is 2.43 eV at 10° from a, 2.16 along b and 1.73 at 10° from the normal to the ab plane, with a root mean square of 2.12. On their own k-mesh, these sums have 0.36 states per eV and atom at the Fermi level.", "The resistivity times λ is 38.5 × 10⁻¹⁶ Ω m² at 9° from a, 47.7 along b and 72.1 at 9° from the normal to the ab plane, with a harmonic mean of 49.3."]}, "run_times": {"this_property": ["r²SCAN single point with band energies, 5 runs (10 atoms, 128 k-points): from 38 s (bands at 152 k-points) to 2.1 min (bands at 413 k-points) on 16 vCPUs (Intel Xeon), summing to 5.6 min.", "BoltzTraP2, band interpolation and Boltzmann transport, 3 runs (10 atoms, 3 bands): from 2 s (57 irreducible k-points) to 4 s (413 irreducible k-points) on 4 vCPUs (Intel Xeon), summing to 8 s.", "Together these used 90 vCPU-minutes."]}}